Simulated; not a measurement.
{"formula": "Ac5O4(SeO3)2Cl3", "space_group": "C2/m", "property": "Bader charges", "method": {"name": "r²SCAN, with Bader's analysis of the density", "program": "our DFT code", "known_error": "In our tests on over 100 crystals, our DFT code's and VASP's mean charges of an element differed by 0.01 e in the median, and by about 0.3 e at most, in perchlorates, where our DFT code's match a calculation with all the electrons."}, "notes": ["Sites are numbered by element in the order of the structure's list, and are given only where an element's atoms differ by 0.05 e or more.", "A Bader charge is not an oxidation state: in a salt it's usually smaller, and in an alloy it also counts how the atoms share the space.", "Our own script averages the atoms' charges, and gives any maximum of the density on a bond between two like atoms of a non-metal or metalloid to those atoms.", "The values leave out spin–orbit coupling.", "The remaining notes are on the crystal's structure and ground state.", "The gap in r²SCAN is typically 20 to 30% too narrow, by our tests."], "caution": "The crystal's structure or ground state is in some doubt; see the notes after the results.", "structure": {"cell": {"a": 13.44, "b": 5.83, "c": 9.952, "beta": 99.41}, "sites": [["Ac", "2a", 0, 0, 0], ["Ac", "4i", 0.3044, 0, 0.1174], ["Ac", "4i", 0.3633, 0, 0.7322], ["Se", "4i", 0.0547, 0, 0.6806], ["Cl", "2d", 0, 0.5, 0.5], ["Cl", "4i", 0.2052, 0, 0.3906], ["O", "4i", 0.1794, 0, 0.7389], ["O", "8j", 0.0228, 0.2256, 0.7782], ["O", "8j", 0.1541, 0.256, 0.069]], "relaxed_in": "r²SCAN", "starting_structure": "a guess, made by putting other elements into another crystal's structure, and relaxing or resizing it with learned potentials"}, "values": {"mean_charges_e": {"Ac": 2.31, "Se": 2.08, "Cl": -0.81, "O": -1.33}, "charges_of_unlike_sites_e": {"Ac1": 2.31, "Ac2": 2.28, "Ac3": 2.33, "O1": -1.24, "O2": -1.25, "O3": -1.45}, "mean_basin_volumes_Å3": {"Ac": 22.3, "Se": 15.3, "Cl": 31.9, "O": 14.7}}, "ground_state": {"method": "r²SCAN", "program": "our DFT code", "energy_above_hull_meV_per_atom": 18, "magnetic_order": "none"}, "notes_on_the_results": {"notes": ["The remaining notes are on the crystal's structure and ground state.", "The crystal's relaxation moved far from the starting structure."]}, "run_times": {"this_property": ["Our DFT code, r²SCAN single point with Bader charges (20 atoms, 108 k-points): 13 s on 16 vCPUs (AMD EPYC)."]}}